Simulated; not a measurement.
{"reaction": "RhCl(CO)2 + SiH2I2 → RhI(CO)2 + SiH2ClI", "what": "Exchange of ligands in the gas: Cl on Rh changes places with I on the Si of SiH2I2.", "about": "One reaction of two uncharged molecules in the gas. The first is a precursor for atomic layer or chemical vapour deposition, a fragment of one or the product of its earlier exchanges, and the other a co-reactant, etchant, by-product or radical that it may meet. Such reactions run where doses overlap, and are only analogues of those on a surface. The reaction was listed by rule, so the same pair may react faster in another way, and its molecules may never have been made. Each is taken as a monomer, though some, such as BH3 and many of Al's, dimerise. Formulas show which atoms are joined, and no multiple bonds.", "method": {"program": "PySCF 2.15.1, in Gaussian basis sets with density fitting. Elements beyond Kr have scalar-relativistic core potentials, and lighter ones no relativity.", "search": "The learned potential OrbMol-v2 searched each molecule's shapes, conformers and spins. It sought the path from random guesses with the bonds half made, and by drawing the free molecules together, and followed each saddle down on both sides. Isomers of one complex are taken to interconvert freely.", "structures": "The lowest few forms of each molecule and the lowest path's saddles were relaxed in ωB97X-D3(BJ), in def2-TZVP with def2-SVP on C and H. So were that path's intermediates, and the reactants' complex and the deepest one where the potential binds them by over 34 kJ/mol, in one whole spin. That functional also gave the harmonic vibrations (by finite differences), the dipoles, the Mayer bond orders and the Hirshfeld charges, whose free atoms are spherical, spin-restricted Hartree–Fock ones.", "energies": "Single points on those structures in def2-TZVPD, with no counterpoise correction. ωB97M-V is the main method, and each molecule has the spin that is lowest in it. Open shells are unrestricted, and so is a singlet saddle, pair's complex or molecule with a partly filled d shell, where ωB97X-D3(BJ) finds that lower. Those states were tested for stability only in that functional, from which the others start. The d⁰ molecules of Cr, Ru and Os were tested too, unless a doubt says otherwise, but are taken as open shells only where all four functionals prefer that by 8 kJ/mol or more, since exact exchange favours it. Other singlet molecules are restricted and untested. r²SCAN has no exact exchange, and usually puts barriers too low. Spin–orbit coupling is left out, but for the levels of free O, OH and halogen atoms, which are from separate first-order PBE0 runs in our DFT code.", "CCSD(T)": "On restricted Hartree–Fock orbitals with a frozen core, in def2-TZVPP, plus MP2's change on going to def2-QZVPP. It isn't extrapolated to a complete basis. Transition metals' outer s and p shells, and the d shells of Ga to Br and In to I, are correlated in these valence bases with no counterpoise correction, which overbinds their saddles and complexes (by up to 26 kJ/mol, or 39%, in a few tests in MP2).", "thermal_terms": "Ideal gases at 1 bar, of rigid rotors with unscaled harmonic vibrations, each in one conformer. The entropy of modes under about 100 cm⁻¹ is damped by Grimme's formula. All the methods share these terms.", "rates": "Transition-state theory from the free reactants over each saddle, with Eckart's tunnelling. That is in series with their meeting, as hard spheres 5 Å across, and with the products' parting, by detailed balance with such a meeting (or for a single product, with its falling apart at kT/h). They're forward rates, in the limit of high pressure, with any complex in a steady state. An error of 10 kJ/mol changes one eightfold at 300 °C. The shared entropies' error can be tenfold too, and isn't in the spread."}, "known_errors": ["Against measurements on small molecules, ωB97M-V missed three of our five marks. Its reaction enthalpies are off by 7 kJ/mol on average (8%) in 27 cases with no transition metal, which passed, and by 20 (24%) in 14 with one, which missed. Its 16 rates of abstraction are off threefold on average, which passed. Its 12 other rates are off twentyfold, and their changes between like cases by 106%, which missed. The worst are its only two of transition metals: Ti(NMe2)4 with NH3 is ten million times too slow, for no known reason, and Fe(CO)4 with H2, which changes spin, 20,000 times too fast. Its 20 activation energies are off by 7 kJ/mol (42%), which missed. In that order CCSD(T), which lacks that Ti case, is off by 6%, 16%, elevenfold, eightfold and 21%. Four more cases have no calculated rate. Nearly all the rates are of silanes and germanes, and none is of Mo, W, Ru, Rh or Ir, nor of an exchange between centres, a silylation, an addition to an oxo or a transfer of O.", "In 47 random cases with a rate, most of them small, a separate search from other random starts gave one over ten times higher in 1 (2%), by 300,000 times, and over ten times lower in 2.", "DFT refines only the potential's lowest saddle for a stage, unless that fails. "], "molecules": {"RhCl(CO)2": {"spin": "singlet", "reacting_bonds": ["Rh–Cl 2.24 Å, order 0.84"], "charges_e": ["Rh +0.27"], "dipole_D": 3.4, "symmetry_number": 1}, "SiH2I2": {"spin": "singlet", "reacting_bonds": ["Si–I 2.41 Å, order 1.18"], "charges_e": ["Si +0.24"], "dipole_D": 0.84, "symmetry_number": 2}, "RhI(CO)2": {"spin": "singlet", "reacting_bonds": ["Rh–I 2.53 Å, order 0.92"], "charges_e": ["Rh +0.21"], "dipole_D": 3.03, "symmetry_number": 1}, "SiH2ClI": {"spin": "singlet", "reacting_bonds": ["Si–Cl 2.04 Å, order 1.18"], "charges_e": ["Si +0.30"], "dipole_D": 1.06, "symmetry_number": 1}}, "reaction_enthalpy_at_298_K_kJ_mol": {"ωB97M-V": -43.5, "PW6B95-D3(BJ)": -43.6, "PBE0-D3(BJ)": -41.6, "r²SCAN-D4": -41.7, "CCSD(T)": -46.8, "range": "5.2 kJ/mol, 12% of their mean size", "signs": "agree"}, "of_which_zero_point_kJ_mol": 0.5, "reaction_entropy_at_298_K_J_mol_K": 4.0, "ωB97M-V_reaction_free_energy_at_1_bar_kJ_mol": {"100 °C": -45.0, "200 °C": -45.4, "300 °C": -45.8, "400 °C": -46.1}, "paths": [{"whole_spin": "singlet", "tries": 192, "path": "The lowest found. A lower one may exist.", "stages": [{"saddle_between": "the reactants' complex and the products' complex, by descents in DFT", "imaginary_mode_cm-1": "77i", "enthalpy_over_the_free_reactants_at_298_K_kJ_mol": {"ωB97M-V": -61.7, "PW6B95-D3(BJ)": -66.6, "PBE0-D3(BJ)": -68.1, "r²SCAN-D4": -60.1, "CCSD(T)": -69.7, "range": "9.6 kJ/mol, 15% of their mean size", "signs": "agree"}, "of_which_zero_point_kJ_mol": 4.4, "entropy_at_298_K_J_mol_K": -194.2, "parting": ["Rh–Cl 2.37 Å, order 0.49", "Si–I 2.73 Å, order 0.65"], "forming": ["Rh–I 2.59 Å, order 0.65", "Si–Cl 2.28 Å, order 0.72"], "charge_on_the_first_reactants_atoms_e": 0.07, "structure_Å": "Rh 0.00 0.00 0.00; C -0.31 1.82 -0.16; O -0.50 2.94 -0.24; C 1.35 0.04 -1.32; O 2.17 0.05 -2.11; Cl 0.24 -2.33 0.36; I -1.82 -0.27 1.82; Si -0.84 -2.77 2.31; H 0.10 -2.24 3.32; H -0.51 -4.17 2.00; I -3.02 -3.29 3.34"}], "lowest_complexes_found": [{"what": "the products' complex", "enthalpy_over_the_free_reactants_at_298_K_kJ_mol": {"ωB97M-V": -137.5, "PW6B95-D3(BJ)": -140.6, "PBE0-D3(BJ)": -136.3, "r²SCAN-D4": -135.5, "range": "5.1 kJ/mol, 4% of their mean size", "signs": "agree"}, "entropy_at_298_K_J_mol_K": -183.2, "parting": ["Rh–Cl 3.48 Å, order 0.06", "Si–I 3.28 Å, order 0.08"], "forming": ["Rh–I 2.57 Å, order 0.98", "Si–Cl 2.07 Å, order 1.09"], "other_bonds_between_the_two": ["Rh–I 2.59 Å, order 0.92", "Rh–Si 2.33 Å, order 0.80"], "charge_on_the_first_reactants_atoms_e": 0.22}, {"what": "the reactants' complex", "enthalpy_over_the_free_reactants_at_298_K_kJ_mol": {"ωB97M-V": -92.3, "PW6B95-D3(BJ)": -91.3, "PBE0-D3(BJ)": -92.7, "r²SCAN-D4": -84.0, "range": "8.7 kJ/mol, 10% of their mean size", "signs": "agree"}, "entropy_at_298_K_J_mol_K": -178.1, "parting": ["Rh–Cl 2.33 Å, order 0.63", "Si–I 2.48 Å, order 0.96"], "forming": ["Rh–I 2.64 Å, order 0.54", "Si–Cl 2.82 Å, order 0.26"], "charge_on_the_first_reactants_atoms_e": -0.12}]}], "rates": {"°C": [100, 200, 300, 400], "log10_rate_constant_cm3_per_molecule_and_s": {"ωB97M-V": [-9.7, -10.0, -10.8, -11.5], "PW6B95-D3(BJ)": [-9.7, -9.8, -10.4, -11.2], "PBE0-D3(BJ)": [-9.7, -9.7, -10.3, -11.1], "r²SCAN-D4": [-9.7, -10.1, -11.0, -11.7], "CCSD(T)": [-9.7, -9.7, -10.2, -10.9], "range": [0.0, 0.4, 0.8, 0.8]}, "ωB97M-V_log10_chance_per_collision": [0.0, -0.3, -1.2, -2.0], "ωB97M-V_limited_at_300_°C_by": "a saddle", "ωB97M-V_tunnelling_factor_at_the_highest_saddle": [1.0, 1.0, 1.0, 1.0]}, "doubts": ["Some of these results are doubtful; see the notes after them."], "notes_on_the_results": {"doubts": ["Its highest saddle lies below the free reactants in electronic energy, where transition-state theory overstates the rate. No barrier was sought on the way into the complex before it."]}, "run_times": ["search over shapes, conformers and spins, with the learned potential OrbMol-v2, 4 runs (5 to 6 atoms): 13 to 26 s each on 4 vCPUs (AMD EPYC).", "ωB97X-D3(BJ) relaxations and vibrations, and single points in four functionals, in PySCF, 2 runs (6 atoms): 1,873 to 2,351 s each on 16 vCPUs (AMD EPYC).", "ωB97X-D3(BJ) relaxations and vibrations, and single points in four functionals, in PySCF, 2 runs (5 atoms): 95 to 118 s each on 4 vCPUs (AMD EPYC).", "search for a reaction's path, with the learned potential OrbMol-v2, 2 runs (11 atoms): 249 to 562 s each on 16 vCPUs (AMD EPYC).", "ωB97X-D3(BJ) saddle search and vibrations, and single points in four functionals, in PySCF (11 atoms): 2,968 s on 16 vCPUs (AMD EPYC).", "ωB97X-D3(BJ) relaxation of a complex, its vibrations, and single points in four functionals, in PySCF, 2 runs (11 atoms): 1,408 to 1,838 s each on 16 vCPUs (Intel Xeon).", "CCSD(T) in a triple-zeta basis, and MP2 in that and a quadruple-zeta one, in PySCF (11 atoms): 4,215 s on 32 vCPUs (AMD EPYC).", "CCSD(T) in a triple-zeta basis, and MP2 in that and a quadruple-zeta one, in PySCF, 2 runs (5 to 6 atoms): 122 to 564 s each on 8 vCPUs (AMD EPYC).", "CCSD(T) in a triple-zeta basis, and MP2 in that and a quadruple-zeta one, in PySCF (6 atoms): 530 s on 16 vCPUs (AMD EPYC).", "CCSD(T) in a triple-zeta basis, and MP2 in that and a quadruple-zeta one, in PySCF (5 atoms): 82 s on 4 vCPUs (AMD EPYC)."]}